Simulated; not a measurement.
{"film": "amorphous In–Ga oxide (In:Ga = 3:1)", "defect": "an added N₂ molecule", "series": "N₂ molecules in amorphous In–Ga oxide (In:Ga = 3:1), from site to site", "method": "Plane-wave PAW DFT in our DFT code, at the one k-point (¼, ¼, ¼) and at the film's own fixed lattice. r²SCAN found the structures, with the middle of a smooth cutoff at 330 eV in the searches and then at 540 eV. HSE06, DD-PBE0 and HISS are single points at those structures, at 510 eV. DD-PBE0 has 1/ε∞ = 0.255 of exact exchange, by the film's calculated ε∞, and HISS is a double range-separated hybrid. An even number of electrons was relaxed without spin, and then tested for a lower magnetic state in r²SCAN, but not in the hybrids. \"HSE06, relaxed\" is no single point, but has each structure converged again in HSE06. At each charge DFT relaxed starting structures about the site. Where a first round of those gave a form of the wanted sort, with an even number of electrons, a learned potential proposed more. The lowest form of that sort was taken, which needn't be the lowest in the cell. Where hops were searched, it then settled, step by step, into any lower minimum that it reaches with its charge kept, either over less than 0.2 eV or, if that minimum is no hop away, by a way no higher than its lowest hop. The film wasn't annealed about it. Only whole, neutral N₂ was searched. The first starts lay within about 3.5 Å of the chosen O, and were followed wherever they relaxed to. No dispersion correction was added, which would lower a molecule's energy in the film. Its turning and rattling are treated as harmonic vibrations, which is crude in a wide void. A formation energy counts from the free molecule at rest. The edges are from a 2×2×2 mesh through Γ. Electrons that spread over more than a quarter of the atoms are the band's, and give no value. Atoms' charges and spins, lengths and harmonic wavenumbers are r²SCAN's, the last with all but the defect's own atoms held. A free energy adds the ideal gases, those atoms' modes and an O₂'s spin states, less the chosen O's three modes for each O of the film that those atoms include or replace, and no other change in the film's vibrations or edges. To see whether the glass itself had relaxed, each of r²SCAN's forms was undone and relaxed, which can miss a gain. A form one hop away wasn't, and may include one. It's the end of a hop that was recorded, and others may end lower. In, Ga and Zn count as bonded to O, F or N within 2.65, 2.35 and 2.5 Å, and to Cl within 0.35 more. Two anions are bonded within 2.1 Å, or 2.3 with Cl. A metal's count of O leaves out an added O₂. Its bond to O is broken or made if it passes that length by 0.15 Å on both sides. Coordinates are in Å from the middle of the defect's anions, or from the O that has most of a lone hole, as are a form's distances to the chosen site and to other forms. The film's change leaves out any atom that is added or taken out, with its bonds.", "film's_making": "The film is modelled by 8 cubic, periodic and stoichiometric cells of 180 atoms, with no surface and no hydrogen of their own. A learned potential cooled each from a melt, at 10 K/ps from 1,900 to 700 K, at no pressure. r²SCAN relaxed the cells to zero pressure, though a cube keeps a shear stress of about 1 GPa, and aged them: it put a vacancy (neutral, and +2) or a proton at each O, or a hydride beside each metal atom, relaxed, undid that and relaxed again, and kept any form that was over 0.04 eV lower with no O–O or metal–metal bond. A wider search can still find lower ones. A sputtered or ALD film isn't made so, and its structure may differ.", "known_errors": "At 30 sites of ten such defects in three compositions, r²SCAN's search was repeated with up to twice the starts and other random shakes. Of their 55 forms, 51 kept their energy within 0.05 eV. The other four differed by 0.3 to 0.5 eV (20 to 35% of r²SCAN's mean gap), two each way, so a search can miss a lower form. In cells four times as large, relaxed again in r²SCAN at the lower cutoff and with no new search, 55 formation energies moved by 0.13 eV, and 39 levels by 0.12 (root mean squares; both about 9% of that gap). Those of charged added O, of two holes and of two trapped electrons moved by up to 0.5. At the same structures, 16 r²SCAN levels differed in VASP by 0.04 eV, and 47 formation energies by 0.08 (root mean squares; 3 and 6% of that gap).", "lab_check": "No energy or level of this defect in an amorphous film was compared with a measurement, so those and their trends with composition are unchecked.", "cell": {"atoms": "In54 Ga18 O108", "side_Å": 13.28, "film's_density_g/cm³": 6.51}, "site": "cell 6, site 107, an O that was chosen beside its cell's widest void", "cell's_gap_eV": {"r²SCAN": 1.39, "HSE06": 2.37, "DD-PBE0": 3.1, "HISS": 3.29, "HSE06, relaxed": 2.41}, "charges": [{"charge": "0", "starting_structures": "27", "it_is": "an N₂ molecule", "bonds": ["N–N at 1.098 Å"], "its_anions": [{"atom": "N", "its_metals_(and_how_many_O_each_has)": "In at 2.41 Å (5 O)", "Bader_charge_e": -0.11}, {"atom": "N", "its_metals_(and_how_many_O_each_has)": "none", "Bader_charge_e": -0.05}], "from_the_chosen_site_Å": 2.71, "film's_change": {"furthest_move": "O by 0.60 Å", "move_over_0.5_Å": "1 O", "bonds_broken": "1 In–O", "bonds_made": "1 In–O"}, "its_own_atoms'_wavenumbers_cm⁻¹": [2335, 350, 293, 225, 205, 190], "formation_energy_eV": {"r²SCAN": 1.49, "HSE06": 1.87, "DD-PBE0": 1.84, "HISS": 1.66, "HSE06, relaxed": 1.87}, "to_add_for_a_free_energy_eV": {"against": "1 bar of N₂", "100 °C": 0.65}}], "note_on_the_runs": "A run of rough relaxations has up to four, with the time of all and the steps of the longest.", "run_times": ["rough r²SCAN relaxations of a search, in our DFT code, 8 runs (180 to 182 atoms): 203 to 2,149 s each on 4 vCPUs (AMD EPYC, Intel Xeon).", "relaxations with a learned potential, and not DFT (182 atoms): 8 s on one shared H100.", "r²SCAN relaxation and single point, in our DFT code, 2 runs (180 to 182 atoms): 277 to 347 s each on 8 vCPUs (AMD EPYC, Intel Xeon).", "single points in HSE06, DD-PBE0, HISS, with the search for lower states, in our DFT code (182 atoms): 55 s on one H100.", "HSE06 relaxation and single point, in our DFT code (182 atoms): 24 s on one H100.", "r²SCAN force constants by finite differences, in our DFT code, 2 runs (180 to 182 atoms): 468 to 828 s each on 8 vCPUs (AMD EPYC, Intel Xeon).", "the molecule N₂ in each method, with its modes, in our DFT code (2 atoms): 208 s on 8 vCPUs (AMD EPYC 9755).", "rough r²SCAN relaxations of a search, in our DFT code (180 atoms): 71 s on 8 vCPUs (AMD EPYC).", "single points in HSE06, DD-PBE0, HISS, with the search for lower states, in our DFT code (180 atoms): 37 s on one H200.", "HSE06 relaxation and single point, in our DFT code (180 atoms): 20 s on one H200.", "single points in r²SCAN, HSE06, DD-PBE0, HISS, with the search for lower states, in our DFT code (180 atoms): 144 s on one H200.", "single points in HSE06, with the search for lower states, in our DFT code (180 atoms): 40 s on one H200."]}